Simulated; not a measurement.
{"material": "Pm-3m LaPb₃(100) on P-31m BaSb₂O₆(10-12)", "family": "metals on semiconductors and insulators", "design": {"substrate": "BaSb2O6", "film": "LaPb3", "fit": 1}, "method": "One abrupt interface between two stoichiometric slabs in vacuum, at 0 K, with the film strained to the substrate. Indices are on the axes of each space group's standard setting. Each crystal was relaxed beforehand in r²SCAN+rVV10 in VASP. The learned potential PET-MAD ranked its faces and endings, and with D3 chose the arrangement, and but for magnetic metals and some other magnets set the film's thinning and inner displacements and each slab's far face, which DFT holds as they are. r²SCAN+rVV10 in our DFT code (PAW, 480 eV, dipole correction) relaxed up to 6 Å on each side of the interface, and the same atoms of each slab alone, for up to three pairs of endings. The values are those of the pair with the highest work of separation less the cost of its two cuts, which is the potential's less what the bare slabs gain in DFT. Band edges are those of the unstrained bulk crystals in HSE06, plus any spin–orbit shift from r²SCAN in VASP, lined up by the atoms' potentials in each slab's middle, and followed to the interface along any field there.", "check_against_measurements": {"summary": "The barriers were compared with published measurements on 249 pairs, whatever face was measured and with a pair's two barriers related by its measured gap, and were 0.45 eV off for electrons and 0.53 for holes (root mean square), with the largest misses on wide gaps. Their differences between two substrates under one metal beat predicting none, though for electrons only narrowly without the gaps of over 5 eV, but those between two metals on one substrate didn't: they were 0.44 eV off against 0.38, though 70% of those measured at 0.2 eV or more had the right sign. The works were compared with those of 62 pairs, mostly from liquid drops on ceramics or glass and then raised by 28% (the median by which the solid metals' calculated surface energies exceed their liquids' measured surface tensions), and were 0.76 J/m² too high on average, most of all on nitrides, SiC and diamond, and their differences were worse than predicting none (1.04 against 0.54 J/m²). The dipole is unchecked. Where two metals' barriers were calculated to differ by 0.65 eV or more, the measured difference was typically a third of that, so a ranking of metals is the calculation's, and may not hold in real contacts. The 25 electron barriers that were calculated at 0.6 eV or less, with 1.5 eV or more for holes, were 0.5 eV too low on average. About a fifth of the library was added after this comparison: most of its magnets, ordered alloys and semimetals, every crystal of over 24 atoms, and those with Pr, Nd or a noble gas. Eleven electron barriers with those metals, seven of them Cr's, were then 0.77 eV off, or 0.43 without Cr on BN, which was 2.2 eV too low. Three more were stopped unfinished.", "properties": {"electron barrier": {"bar": "missed, with an error in a change of substrate of 0.63 eV, against a bar of 0.40 and 1.31 for predicting no change", "least_change_taken_as_resolved": "0.65 eV"}, "hole barrier": {"bar": "missed, with an error in a change of substrate of 0.80 eV, against a bar of 0.40 and 1.71 for predicting no change", "least_change_taken_as_resolved": "0.8 eV"}}, "failed": {"a barrier's change between two metals on one substrate": "an error of 0.44 eV, against a bar of 0.40 and 0.38 for predicting no change", "work of separation": "an error in a change of 1.04 J/m², against a bar of 0.45 and 0.54 for predicting no change"}}, "known_limit": "Against measurements of liquid metals on crystals with a gap, this method's works of separation did worse than predicting no change. They are those of ideal, clean faces, and can be many times the measured ones, above all on diamond, SiC and nitrides.", "warnings": ["Nothing tests how far the two crystals would react in time, or whether this interface could be grown. Other faces, endings or oxygen contents can give very different values."], "caution": "Some of these results are doubtful; see the notes after them.", "substrate": {"formula": "BaSb2O6", "space_group": "P-31m", "lattice_lengths_A": [5.313, 5.313, 5.758], "face": "(10-12)", "cells_in_the_ending": 1, "outer_planes_before_relaxing": "SbO, O at 0.4 Å, BaO₂ at 1.0 Å, SbO at 1.6 Å", "on_the_relaxed_bare_face": "each element's outermost atom lies at a depth of 0.0 Å for O, 0.8 Å for Sb and 1.3 Å for Ba", "hse06_gap_eV": 4.87, "r2scan_rvv10_gap_without_spin_orbit_coupling_eV": 3.77, "spin_orbit_coupling_included": true, "bare_ionisation_energy_eV": 8.6, "bare_electron_affinity_eV": 3.73}, "film": {"formula": "LaPb3", "space_group": "Pm-3m", "lattice_lengths_A": [4.921, 4.921, 4.921], "face": "(100)", "cells_in_the_ending": 1, "outer_planes_before_relaxing": "LaPb, Pb₂ at 2.5 Å", "on_the_relaxed_bare_face": "each element's outermost atom lies at a depth of 0.0 Å for Pb and 0.4 Å for La", "note": "The lattice lengths are the unstrained crystal's, and the bare levels the strained film's.", "bare_work_function_eV": 3.4}, "fit": "5 cells of LaPb₃(100) on 2 of BaSb₂O₆(10-12), with [02-1] along [1-210], in 115.4 Å² and 204 atoms; the film is strained by −1.3% and −3.4% in the plane and +3.5% along its normal", "values": {"electron_barrier_eV": 0.3, "hole_barrier_eV": 4.57, "work_of_separation_J_per_m2": 1.78, "shortest_distance_across_A": 2.16, "interface_dipole_eV": -0.63}, "standard_errors": {"electron_barrier_eV": 0.2, "hole_barrier_eV": 0.2, "interface_dipole_eV": 0.2}, "definitions": {"electron_barrier_eV": "The substrate's conduction edge less the Fermi level.", "hole_barrier_eV": "The Fermi level less the substrate's valence edge.", "work_of_separation_J_per_m2": "The energy to part the interface into two relaxed slabs, with the film still strained.", "shortest_distance_across_A": "The shortest distance between an atom of the substrate and one of the film.", "interface_dipole_eV": "How far joining raises the film's levels against the substrate's, from where a common vacuum level puts them.", "standard_errors": "Rough allowances for tied endings, a field in a slab, charge in r²SCAN's bands or a semimetal's gap on the k-mesh. They aren't statistical, and leave out the method's own error."}, "search": ["the learned potential PET-MAD, with D3's dispersion, relaxed 32 placings of 2 pairs of endings, and has a work of separation of 1.95 J/m² for this one", "BaSb₂O₆ ends, before relaxing and in one cell of its face, in SbO, O at 0.4 Å, BaO₂ at 1.0 Å, SbO at 1.6 Å", "LaPb₃ ends, before relaxing and in one cell of its face, in LaPb, Pb₂ at 2.5 Å"], "other_endings": ["in the same DFT with LaPb₃ ending in Pb₂, LaPb at 2.5 Å, which ranks 1.02 J/m² behind: electron barrier 1.09 eV, hole barrier 3.78 eV, dipole −0.70 eV and work of separation 0.78 J/m², with a bare work function of 4.12 eV for LaPb₃ and Pb–O nearest across (its joined cell's furthest atom, of Pb, moved 1.35 Å; less sure, for a rearranged joined cell and the start of a reaction or of mixing)"], "bonding": "shortest distance across 2.16 Å (La–O, the film's atom first); contacts within 1.17 times their covalent radii and 0.7 Å of both atoms' shortest: La–O 6.9 per nm² at 2.16–2.57 Å, Pb–Sb 0.9 per nm² at 3.22 Å, Pb–Ba 0.9 per nm² at 3.79 Å", "structure": {"cell_A": [[10.627, 0.0, 0.0], [0.0, 10.856, 0.0], [0.0, 0.0, 48.0]], "symbols": "O Sb O O Ba O O Sb O O Sb O O Ba O O Sb O O Sb O O Ba O O Sb O O Sb O O Ba O O Sb O O Sb O O Ba O O Sb O O Sb O O Ba O O Sb O O Sb O O Ba O O Sb O O Sb O O Ba O O Sb O O Sb O O Ba O O Sb O O Sb O O Ba O O Sb O O Sb O O Ba O O Sb O O Sb O O Ba O O Sb O O Sb O O Ba O O Sb O O Sb O O Ba O O Sb O O Sb O O Ba O O Sb O O Sb O O Ba O O Sb O Pb Pb La Pb Pb Pb La Pb Pb Pb La Pb Pb Pb La Pb Pb Pb La Pb Pb Pb La Pb Pb Pb La Pb Pb Pb La Pb Pb Pb La Pb Pb Pb La Pb Pb Pb La Pb Pb Pb La Pb Pb Pb La Pb Pb Pb La Pb Pb Pb La Pb", "substrate_atoms": 144, "positions_from_the_learned_potential_A": [[2.03, 0.11, 7.04], [2.52, 9.16, 7.59], [3.59, 7.87, 6.8], [4.27, 1.93, 7.83], [2.63, 5.61, 8.08], [1.2, 8.1, 8.35], [1.65, 2.9, 8.4], [2.66, 1.18, 8.67], [3.31, 10.13, 9.1], [4.7, 4.42, 9.36], [10.61, 2.48, 9.44], [1.02, 0.79, 9.74], [1.66, 5.81, 10.39], [0.09, 9.24, 10.44], [3.66, 1.75, 10.32], [4.28, 6.74, 10.92], [5.31, 5.03, 11.18], [0.61, 3.16, 11.25], [2.04, 8.22, 11.9], [2.66, 6.33, 12.03], [3.68, 4.64, 12.28], [4.29, 9.73, 12.82], [2.66, 2.21, 12.83], [1.02, 5.54, 12.84], [1.64, 10.63, 13.38], [2.66, 8.94, 13.65], [3.27, 7.04, 13.78], [4.7, 1.28, 14.32], [0.0, 10.24, 14.46], [1.02, 8.54, 14.72], [1.64, 2.77, 15.26], [0.0, 6.11, 15.27], [3.68, 9.44, 15.28], [4.29, 3.68, 15.82], [5.31, 1.98, 16.09], [0.61, 0.09, 16.22], [2.04, 5.18, 16.76], [2.66, 3.28, 16.9], [3.68, 1.59, 17.16], [4.29, 6.68, 17.7], [2.66, 10.01, 17.71], [1.02, 2.49, 17.73], [1.64, 7.58, 18.27], [2.66, 5.88, 18.53], [3.27, 3.99, 18.66], [4.7, 9.08, 19.2], [0.0, 7.18, 19.34], [1.02, 5.49, 19.6], [1.64, 10.58, 20.14], [0.0, 3.05, 20.15], [3.68, 6.39, 20.17], [4.32, 0.64, 20.78], [5.32, 9.76, 20.95], [0.59, 7.89, 21.11], [2.0, 2.11, 21.79], [2.66, 0.22, 21.78], [3.69, 9.38, 22.07], [4.31, 3.39, 22.65], [2.51, 6.95, 22.53], [1.01, 10.3, 22.55], [1.7, 4.5, 23.49], [2.65, 2.73, 23.58], [3.18, 0.8, 23.65], [4.68, 5.92, 23.79], [0.06, 4.09, 24.54], [1.01, 2.3, 24.68], [1.26, 8.21, 24.6], [0.1, 10.57, 24.79], [3.76, 3.23, 25.15], [5.43, 9.65, 26.95], [4.81, 6.86, 25.56], [0.63, 4.37, 26.46], [7.34, 0.11, 7.04], [7.84, 9.16, 7.59], [8.9, 7.87, 6.8], [9.58, 1.93, 7.83], [7.94, 5.61, 8.08], [6.51, 8.1, 8.35], [6.96, 2.9, 8.4], [7.97, 1.18, 8.67], [8.63, 10.13, 9.1], [10.01, 4.42, 9.36], [5.3, 2.48, 9.44], [6.33, 0.79, 9.74], [6.97, 5.81, 10.39], [5.4, 9.24, 10.44], [8.97, 1.75, 10.32], [9.59, 6.74, 10.92], [10.62, 5.03, 11.18], [5.92, 3.16, 11.25], [7.35, 8.22, 11.9], [7.97, 6.33, 12.03], [8.99, 4.64, 12.28], [9.61, 9.73, 12.82], [7.97, 2.21, 12.83], [6.33, 5.54, 12.84], [6.95, 10.63, 13.38], [7.97, 8.94, 13.65], [8.58, 7.04, 13.78], [10.01, 1.28, 14.32], [5.31, 10.24, 14.46], [6.33, 8.54, 14.72], [6.95, 2.77, 15.26], [5.31, 6.11, 15.27], [8.99, 9.44, 15.28], [9.61, 3.68, 15.82], [10.63, 1.98, 16.09], [5.93, 0.09, 16.22], [7.36, 5.18, 16.76], [7.97, 3.28, 16.9], [8.99, 1.59, 17.16], [9.61, 6.68, 17.7], [7.97, 10.01, 17.71], [6.33, 2.49, 17.73], [6.95, 7.58, 18.27], [7.97, 5.88, 18.53], [8.58, 3.99, 18.66], [10.01, 9.08, 19.2], [5.31, 7.18, 19.34], [6.33, 5.49, 19.6], [6.95, 10.58, 20.14], [5.31, 3.05, 20.15], [8.99, 6.39, 20.17], [9.6, 0.65, 20.74], [10.62, 9.78, 20.93], [5.95, 7.88, 21.11], [7.38, 2.13, 21.81], [7.98, 0.22, 21.79], [9.01, 9.4, 22.08], [9.69, 3.57, 22.88], [7.92, 7.0, 22.72], [6.37, 10.21, 22.6], [7.05, 4.48, 23.33], [8.04, 2.76, 23.61], [8.53, 0.82, 23.68], [10.0, 5.93, 24.42], [5.31, 4.08, 24.2], [6.39, 2.45, 24.7], [6.5, 7.72, 25.22], [5.38, 0.06, 24.75], [9.09, 3.12, 25.37], [9.22, 8.52, 25.7], [0.11, 7.26, 25.77], [5.69, 5.02, 25.97], [0.6, 3.88, 41.2], [8.03, 2.8, 41.18], [10.15, 1.71, 38.32], [9.1, 4.97, 38.88], [0.59, 3.88, 35.93], [8.03, 2.8, 35.93], [10.16, 1.71, 33.38], [9.1, 4.97, 33.38], [0.55, 3.87, 30.73], [8.1, 2.93, 30.68], [10.15, 2.61, 27.53], [8.78, 5.5, 28.41], [2.72, 8.22, 41.2], [10.16, 7.15, 41.18], [1.65, 6.06, 38.32], [0.6, 9.31, 38.88], [2.72, 8.23, 35.93], [10.16, 7.14, 35.93], [1.66, 6.06, 33.38], [0.59, 9.31, 33.38], [2.6, 8.2, 30.86], [10.06, 7.31, 30.64], [1.54, 5.79, 28.21], [0.6, 9.53, 28.45], [6.97, 6.05, 41.2], [3.78, 4.97, 41.18], [5.9, 3.88, 38.32], [4.85, 7.14, 38.88], [6.97, 6.06, 35.93], [3.78, 4.97, 35.93], [5.91, 3.88, 33.38], [4.85, 7.14, 33.38], [6.94, 6.06, 30.88], [3.74, 4.8, 30.86], [5.88, 3.97, 28.04], [4.7, 6.96, 28.81], [9.1, 10.39, 41.2], [5.91, 9.32, 41.18], [8.03, 8.23, 38.32], [6.97, 0.63, 38.88], [9.1, 10.4, 35.93], [5.91, 9.31, 35.93], [8.03, 8.23, 33.38], [6.97, 0.63, 33.38], [9.12, 10.53, 30.61], [6.08, 9.25, 30.83], [7.47, 8.53, 27.19], [7.24, 0.95, 28.38], [4.85, 1.71, 41.2], [1.66, 0.63, 41.18], [3.78, 10.4, 38.32], [2.72, 2.8, 38.88], [4.85, 1.71, 35.93], [1.66, 0.63, 35.93], [3.78, 10.4, 33.38], [2.72, 2.8, 33.38], [4.96, 1.7, 30.79], [1.63, 0.71, 30.76], [4.01, 10.22, 28.45], [2.85, 2.62, 28.41]], "relaxed_positions_A": [[2.03, 0.11, 7.04], [2.52, 9.16, 7.59], [3.59, 7.87, 6.8], [4.27, 1.93, 7.83], [2.63, 5.61, 8.08], [1.2, 8.1, 8.35], [1.65, 2.9, 8.4], [2.66, 1.18, 8.67], [3.31, 10.13, 9.1], [4.7, 4.42, 9.36], [10.61, 2.48, 9.44], [1.02, 0.79, 9.74], [1.66, 5.81, 10.39], [0.09, 9.24, 10.44], [3.66, 1.75, 10.32], [4.28, 6.74, 10.92], [5.31, 5.03, 11.18], [0.61, 3.16, 11.25], [2.04, 8.22, 11.9], [2.66, 6.33, 12.03], [3.68, 4.64, 12.28], [4.29, 9.73, 12.82], [2.66, 2.21, 12.83], [1.02, 5.54, 12.84], [1.64, 10.63, 13.38], [2.66, 8.94, 13.65], [3.27, 7.04, 13.78], [4.7, 1.28, 14.32], [0.0, 10.24, 14.46], [1.02, 8.54, 14.72], [1.64, 2.77, 15.26], [0.0, 6.11, 15.27], [3.68, 9.44, 15.28], [4.29, 3.68, 15.82], [5.31, 1.98, 16.09], [0.61, 0.09, 16.22], [2.04, 5.18, 16.76], [2.66, 3.28, 16.9], [3.68, 1.59, 17.16], [4.29, 6.68, 17.7], [2.66, 10.01, 17.71], [1.02, 2.49, 17.73], [1.64, 7.58, 18.27], [2.66, 5.88, 18.53], [3.27, 3.99, 18.66], [4.7, 9.08, 19.2], [0.0, 7.18, 19.34], [1.02, 5.49, 19.6], [1.64, 10.58, 20.14], [0.0, 3.05, 20.15], [3.68, 6.39, 20.17], [4.31, 0.62, 20.72], [5.32, 9.76, 20.96], [0.6, 7.9, 21.09], [2.05, 2.12, 21.7], [2.66, 0.22, 21.76], [3.69, 9.38, 22.04], [4.34, 3.41, 22.59], [2.5, 6.98, 22.62], [1.02, 10.31, 22.54], [1.71, 4.5, 23.38], [2.66, 2.75, 23.51], [3.2, 0.82, 23.59], [4.68, 5.93, 23.78], [0.08, 4.1, 24.46], [1.01, 2.31, 24.53], [1.27, 8.24, 24.59], [0.09, 10.61, 24.82], [3.76, 3.22, 25.07], [5.35, 9.51, 26.88], [4.84, 6.87, 25.61], [0.68, 4.37, 26.33], [7.34, 0.11, 7.04], [7.84, 9.16, 7.59], [8.9, 7.87, 6.8], [9.58, 1.93, 7.83], [7.94, 5.61, 8.08], [6.51, 8.1, 8.35], [6.96, 2.9, 8.4], [7.97, 1.18, 8.67], [8.63, 10.13, 9.1], [10.01, 4.42, 9.36], [5.3, 2.48, 9.44], [6.33, 0.79, 9.74], [6.97, 5.81, 10.39], [5.4, 9.24, 10.44], [8.97, 1.75, 10.32], [9.59, 6.74, 10.92], [10.62, 5.03, 11.18], [5.92, 3.16, 11.25], [7.35, 8.22, 11.9], [7.97, 6.33, 12.03], [8.99, 4.64, 12.28], [9.61, 9.73, 12.82], [7.97, 2.21, 12.83], [6.33, 5.54, 12.84], [6.95, 10.63, 13.38], [7.97, 8.94, 13.65], [8.58, 7.04, 13.78], [10.01, 1.28, 14.32], [5.31, 10.24, 14.46], [6.33, 8.54, 14.72], [6.95, 2.77, 15.26], [5.31, 6.11, 15.27], [8.99, 9.44, 15.28], [9.61, 3.68, 15.82], [10.63, 1.98, 16.09], [5.93, 0.09, 16.22], [7.36, 5.18, 16.76], [7.97, 3.28, 16.9], [8.99, 1.59, 17.16], [9.61, 6.68, 17.7], [7.97, 10.01, 17.71], [6.33, 2.49, 17.73], [6.95, 7.58, 18.27], [7.97, 5.88, 18.53], [8.58, 3.99, 18.66], [10.01, 9.08, 19.2], [5.31, 7.18, 19.34], [6.33, 5.49, 19.6], [6.95, 10.58, 20.14], [5.31, 3.05, 20.15], [8.99, 6.39, 20.17], [9.59, 0.63, 20.7], [10.61, 9.79, 20.94], [5.96, 7.89, 21.09], [7.39, 2.14, 21.76], [7.98, 0.24, 21.79], [9.01, 9.41, 22.06], [9.69, 3.6, 22.79], [7.91, 7.04, 22.88], [6.36, 10.25, 22.6], [7.04, 4.5, 23.26], [8.05, 2.8, 23.56], [8.56, 0.87, 23.62], [10.08, 5.97, 24.33], [5.31, 4.11, 24.17], [6.41, 2.48, 24.63], [6.54, 7.66, 25.17], [5.34, 0.13, 24.83], [9.09, 3.18, 25.27], [9.23, 8.48, 25.57], [0.12, 7.27, 25.76], [5.68, 4.98, 25.94], [0.62, 3.79, 41.2], [8.05, 2.72, 41.18], [10.17, 1.63, 38.32], [9.12, 4.88, 38.88], [0.61, 3.8, 35.93], [8.05, 2.71, 35.93], [10.18, 1.63, 33.39], [9.12, 4.88, 33.39], [0.51, 3.82, 30.73], [8.09, 2.76, 30.71], [10.16, 2.68, 27.56], [8.73, 5.6, 28.23], [2.74, 8.13, 41.2], [10.18, 7.06, 41.18], [1.67, 5.97, 38.32], [0.62, 9.23, 38.88], [2.74, 8.14, 35.93], [10.18, 7.06, 35.93], [1.68, 5.97, 33.39], [0.61, 9.23, 33.39], [2.63, 8.19, 30.83], [10.11, 7.22, 30.59], [1.57, 5.62, 28.18], [0.62, 9.62, 28.45], [6.99, 5.96, 41.2], [3.8, 4.89, 41.18], [5.92, 3.8, 38.32], [4.87, 7.06, 38.88], [6.99, 5.97, 35.93], [3.8, 4.88, 35.93], [5.93, 3.8, 33.39], [4.87, 7.06, 33.39], [7.01, 5.95, 30.84], [3.73, 4.69, 30.85], [5.9, 3.89, 28.01], [4.74, 6.88, 28.83], [9.12, 10.31, 41.2], [5.93, 9.23, 41.18], [8.05, 8.14, 38.32], [6.99, 0.54, 38.88], [9.12, 10.31, 35.93], [5.93, 9.23, 35.93], [8.05, 8.14, 33.39], [6.99, 0.54, 33.39], [9.1, 10.43, 30.63], [6.08, 9.13, 30.84], [7.48, 8.55, 27.12], [7.35, 0.91, 28.24], [4.87, 1.62, 41.2], [1.68, 0.55, 41.18], [3.8, 10.31, 38.32], [2.74, 2.71, 38.88], [4.87, 1.63, 35.93], [1.68, 0.54, 35.93], [3.8, 10.31, 33.39], [2.74, 2.71, 33.39], [4.94, 1.67, 30.78], [1.64, 0.73, 30.74], [4.11, 10.21, 28.5], [2.88, 2.45, 28.1]], "largest_force_eV_per_A": 0.064}, "notes_on_the_results": {"warnings": ["The Fermi level has reached r²SCAN's own conduction band, whose carriers hold it back, so the barriers are less sure. The edges are read just behind the relaxed atoms.", "The joined cell has rearranged, moving an atom of O in BaSb₂O₆ by 2.0 Å and an atom of La in LaPb₃ by 1.4 Å, and another search could end elsewhere.", "The crystals have begun to react or mix, and the values include that. These atoms have lost at least half of their shortest bonds to their own crystal, and are bonded to the other: 2 O of BaSb₂O₆ (from Sb to La).", "In the joined cell, through much of the slab of LaPb₃, some distances between neighbours have changed by about 0.3 Å beyond any strain, so it may no longer have the structure that is named."]}, "run_times": ["structure search with the learned potential PET-MAD and D3 (204 atoms): 466 s on 16 vCPUs (Intel Xeon).", "r²SCAN+rVV10 potentials and edges of a bulk crystal in our DFT code (9 atoms): 5 s on 16 vCPUs (AMD EPYC).", "HSE06 band edges of a bulk crystal in our DFT code (9 atoms): 8 s on 16 vCPUs (AMD EPYC).", "r²SCAN+rVV10 relaxation of a slab in our DFT code, 5 runs (60 to 204 atoms): 78 to 1,116 s each on 16 vCPUs (Intel Xeon).", "r²SCAN+rVV10 single point of a slab in our DFT code, 2 runs (204 atoms): 384 to 589 s each on 60 vCPUs (Intel Xeon).", "r²SCAN+rVV10 single point of a slab in our DFT code, 3 runs (60 to 144 atoms): 139 to 435 s each on 16 vCPUs (Intel Xeon)."]}